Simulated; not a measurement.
{"series": "Wet etching by two HF, with 3 further water molecules: Si(OH)₃ bound to a glass's dopant through O", "what_changes": "the group that leaves", "about": "These values are gathered from the members' own records, and the series may have further members that aren't given here. A pair of members is compared in the methods that have both. The methods disagree on it if two put it in opposite orders, each by more than any stated margin, and it's otherwise too close to tell if one is within that margin. Signs are counted likewise. A percentage is null where the mean size is within the margin. Agreement between methods doesn't show that they're right.", "quantities": [{"quantity": "the free-energy barrier at 25 °C, in kJ/mol, as the largest rise from the separate reactants, their complex or an intermediate", "methods_and_checks": ["Each cluster is a free molecule, whose name gives the bond that breaks after a dash, or as atoms 1 and 2 of its SMILES, and one step's rate isn't a film's etch rate. The functionals' values are def2-TZVPD single points by PySCF 2.15.1, in SMD water unless another continuum is named, on B3LYP-D4's structures, which a learned potential proposed, and with B3LYP-D4's vibrations. Any CCSD(T) is Psi4 1.11's DLPNO, with MP2's correction to the basis limit and ωB97M-V's solvation. The separate reactants are the cluster alone, and the etchant with its waters, each at 1 mol/L but for water, which is pure. Every method's barrier is along the path whose top is the lowest found by ωB97M-V, though it may start from a minimum beside that path, and every method's highest free energy is on that same path, which needn't be the lowest by the other methods. These calculations missed their check against measurements. ωB97M-V's barriers are 13 kJ/mol (17%) off on average for molecules in water, and order 49 of 53 clearly different pairs rightly, but its differences are about as far off as the measured ones are large. Against films' etch rates it's 27 kJ/mol (30%) off for Si, Ge and their compounds, and 44 (54%) too low for metals' oxides. It orders only 24 of 35 clear pairs of films rightly, and wrongly makes nitride faster than silica in dilute HF, and Ge slower than Si in H₂O₂.", "The etchant's parts start together, and the cost of bringing them together from a dilute bath is left out."], "members": [{"member": "Si(OH)₃–OSi(OH)₃", "note": "Associative. Its zero leaves out the coming together of HF and HF from a dilute bath, whose free energy is +4 kJ/mol by ωB97M-V at 1 mol/L, from three waters round each.", "ωB97M-V": 50.6, "PBE0-D3(BJ)": 50.2, "r²SCAN-D4": 42.7, "LC-ωPBE-D3(BJ)": 56.2, "ωB97M-V in C-PCM": 57.0}, {"member": "Si(OH)₃–OB(OH)₂", "note": "Associative. Its zero leaves out the coming together of HF and HF from a dilute bath, whose free energy is +4 kJ/mol by ωB97M-V at 1 mol/L, from three waters round each.", "ωB97M-V": 58.3, "PBE0-D3(BJ)": 55.8, "r²SCAN-D4": 46.6, "LC-ωPBE-D3(BJ)": 59.4, "ωB97M-V in C-PCM": 67.2}, {"member": "Si(OH)₃–OB(OH)₃⁻", "note": "Associative. Its zero leaves out the coming together of HF and HF from a dilute bath, whose free energy is +4 kJ/mol by ωB97M-V at 1 mol/L, from three waters round each.", "ωB97M-V": 56.5, "PBE0-D3(BJ)": 68.2, "r²SCAN-D4": 67.1, "LC-ωPBE-D3(BJ)": 61.6, "ωB97M-V in C-PCM": 52.5}, {"member": "Si(OH)₃–OPO(OH)₂", "note": "Associative. Its zero leaves out the coming together of HF and HF from a dilute bath, whose free energy is +4 kJ/mol by ωB97M-V at 1 mol/L, from three waters round each.", "ωB97M-V": 28.7, "PBE0-D3(BJ)": 34.9, "r²SCAN-D4": 28.4, "LC-ωPBE-D3(BJ)": 30.7, "ωB97M-V in C-PCM": 37.2}, {"member": "Si(OH)₃–OAs(OH)₂", "note": "Associative. Its zero leaves out the coming together of HF and HF from a dilute bath, whose free energy is +4 kJ/mol by ωB97M-V at 1 mol/L, from three waters round each.", "ωB97M-V": 54.6, "PBE0-D3(BJ)": 55.9, "r²SCAN-D4": 48.7, "LC-ωPBE-D3(BJ)": 57.7, "ωB97M-V in C-PCM": 53.5}, {"member": "Si(OH)₃–OGe(OH)₃", "note": "Associative. Its zero leaves out the coming together of HF and HF from a dilute bath, whose free energy is +4 kJ/mol by ωB97M-V at 1 mol/L, from three waters round each. Its record lists a doubt.", "ωB97M-V": 51.0, "PBE0-D3(BJ)": 51.9, "r²SCAN-D4": 43.7, "LC-ωPBE-D3(BJ)": 56.5, "ωB97M-V in C-PCM": 57.8}], "agreement": {"margin": 4.0, "all methods": {"on_each_member's_sign": {"agree": 6, "disagree": 0}, "on_each_pair's_order": {"agree": 5, "disagree": 4, "too_close_to_tell": 6}}, "PBE0-D3(BJ) against ωB97M-V": {"on_each_member's_sign": {"agree": 6, "disagree": 0}, "on_each_pair's_order": {"agree": 8, "disagree": 0, "too_close_to_tell": 7}, "mean_difference": 2.87, "mean_absolute_difference_as_percent_of_the_mean_size": 7.7, "mean_absolute_difference_in_changes_between_members_as_percent_of_their_mean_size": 53.9}, "r²SCAN-D4 against ωB97M-V": {"on_each_member's_sign": {"agree": 6, "disagree": 0}, "on_each_pair's_order": {"agree": 7, "disagree": 0, "too_close_to_tell": 8}, "mean_difference": -3.75, "mean_absolute_difference_as_percent_of_the_mean_size": 14.6, "mean_absolute_difference_in_changes_between_members_as_percent_of_their_mean_size": 80.2}, "LC-ωPBE-D3(BJ) against ωB97M-V": {"on_each_member's_sign": {"agree": 6, "disagree": 0}, "on_each_pair's_order": {"agree": 7, "disagree": 0, "too_close_to_tell": 8}, "mean_difference": 3.73, "mean_absolute_difference_as_percent_of_the_mean_size": 7.5, "mean_absolute_difference_in_changes_between_members_as_percent_of_their_mean_size": 20.7}, "ωB97M-V in C-PCM against ωB97M-V": {"on_each_member's_sign": {"agree": 6, "disagree": 0}, "on_each_pair's_order": {"agree": 7, "disagree": 2, "too_close_to_tell": 6}, "mean_difference": 4.25, "mean_absolute_difference_as_percent_of_the_mean_size": 11.9, "mean_absolute_difference_in_changes_between_members_as_percent_of_their_mean_size": 55.3}}}, {"quantity": "the path's highest free energy above the separate reactants at 25 °C, in kJ/mol", "methods_and_checks": ["Each cluster is a free molecule, whose name gives the bond that breaks after a dash, or as atoms 1 and 2 of its SMILES, and one step's rate isn't a film's etch rate. The functionals' values are def2-TZVPD single points by PySCF 2.15.1, in SMD water unless another continuum is named, on B3LYP-D4's structures, which a learned potential proposed, and with B3LYP-D4's vibrations. Any CCSD(T) is Psi4 1.11's DLPNO, with MP2's correction to the basis limit and ωB97M-V's solvation. The separate reactants are the cluster alone, and the etchant with its waters, each at 1 mol/L but for water, which is pure. Every method's barrier is along the path whose top is the lowest found by ωB97M-V, though it may start from a minimum beside that path, and every method's highest free energy is on that same path, which needn't be the lowest by the other methods. These calculations missed their check against measurements. ωB97M-V's barriers are 13 kJ/mol (17%) off on average for molecules in water, and order 49 of 53 clearly different pairs rightly, but its differences are about as far off as the measured ones are large. Against films' etch rates it's 27 kJ/mol (30%) off for Si, Ge and their compounds, and 44 (54%) too low for metals' oxides. It orders only 24 of 35 clear pairs of films rightly, and wrongly makes nitride faster than silica in dilute HF, and Ge slower than Si in H₂O₂.", "The etchant's parts start together, and the cost of bringing them together from a dilute bath is left out."], "members": [{"member": "Si(OH)₃–OSi(OH)₃", "ωB97M-V": 50.6, "PBE0-D3(BJ)": 50.2, "r²SCAN-D4": 42.7, "LC-ωPBE-D3(BJ)": 56.2, "ωB97M-V in C-PCM": 57.0}, {"member": "Si(OH)₃–OB(OH)₂", "ωB97M-V": 58.3, "PBE0-D3(BJ)": 55.8, "r²SCAN-D4": 46.6, "LC-ωPBE-D3(BJ)": 59.4, "ωB97M-V in C-PCM": 67.2}, {"member": "Si(OH)₃–OB(OH)₃⁻", "ωB97M-V": 39.2, "PBE0-D3(BJ)": 51.7, "r²SCAN-D4": 42.2, "LC-ωPBE-D3(BJ)": 52.0, "ωB97M-V in C-PCM": 28.3}, {"member": "Si(OH)₃–OPO(OH)₂", "ωB97M-V": 26.5, "PBE0-D3(BJ)": 23.0, "r²SCAN-D4": 15.8, "LC-ωPBE-D3(BJ)": 27.7, "ωB97M-V in C-PCM": 34.5}, {"member": "Si(OH)₃–OAs(OH)₂", "ωB97M-V": 54.6, "PBE0-D3(BJ)": 55.9, "r²SCAN-D4": 48.7, "LC-ωPBE-D3(BJ)": 57.7, "ωB97M-V in C-PCM": 53.5}, {"member": "Si(OH)₃–OGe(OH)₃", "ωB97M-V": 51.0, "PBE0-D3(BJ)": 51.9, "r²SCAN-D4": 43.7, "LC-ωPBE-D3(BJ)": 56.5, "ωB97M-V in C-PCM": 57.8}], "agreement": {"margin": 4.0, "all methods": {"on_each_member's_sign": {"agree": 6, "disagree": 0}, "on_each_pair's_order": {"agree": 6, "disagree": 2, "too_close_to_tell": 7}}, "PBE0-D3(BJ) against ωB97M-V": {"on_each_member's_sign": {"agree": 6, "disagree": 0}, "on_each_pair's_order": {"agree": 8, "disagree": 0, "too_close_to_tell": 7}, "mean_difference": 1.38, "mean_absolute_difference_as_percent_of_the_mean_size": 7.5, "mean_absolute_difference_in_changes_between_members_as_percent_of_their_mean_size": 45.1}, "r²SCAN-D4 against ωB97M-V": {"on_each_member's_sign": {"agree": 6, "disagree": 0}, "on_each_pair's_order": {"agree": 7, "disagree": 0, "too_close_to_tell": 8}, "mean_difference": -6.75, "mean_absolute_difference_as_percent_of_the_mean_size": 16.6, "mean_absolute_difference_in_changes_between_members_as_percent_of_their_mean_size": 43.0}, "LC-ωPBE-D3(BJ) against ωB97M-V": {"on_each_member's_sign": {"agree": 6, "disagree": 0}, "on_each_pair's_order": {"agree": 9, "disagree": 0, "too_close_to_tell": 6}, "mean_difference": 4.88, "mean_absolute_difference_as_percent_of_the_mean_size": 10.5, "mean_absolute_difference_in_changes_between_members_as_percent_of_their_mean_size": 36.0}, "ωB97M-V in C-PCM against ωB97M-V": {"on_each_member's_sign": {"agree": 6, "disagree": 0}, "on_each_pair's_order": {"agree": 10, "disagree": 1, "too_close_to_tell": 4}, "mean_difference": 3.02, "mean_absolute_difference_as_percent_of_the_mean_size": 15.0, "mean_absolute_difference_in_changes_between_members_as_percent_of_their_mean_size": 61.6}}}]}